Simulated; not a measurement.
{"series": "Paramagnetic pairs with P on a site of Si in hafnon, HfSiO₄, at the charge -1", "what_changes": "its partner (a small v is a vacancy)", "about": "These values are gathered from the members' own records, and the series may have further members that aren't given here. A pair of members is compared in the methods that have both. The methods disagree on it if two put it in opposite orders, each by more than any stated margin, and it's otherwise too close to tell if one is within that margin. Signs are counted likewise. A percentage is null where the mean size is within the margin. Agreement between methods doesn't show that they're right.", "quantities": [{"quantity": "the principal hyperfine coupling of ¹⁷⁷Hf, for the shell and along the axis where it's largest in HSE06, in MHz", "methods_and_checks": ["These are calculated by DFT in VASP, in HSE06, a dielectric-dependent PBE0, r²SCAN and PBEsol, all at HSE06's static structure, with no spin–orbit coupling. Even in the hybrids, a small isotropic part can be off by tens of per cent or more for that reason, as each record's tests on radicals show. Each cell has one k-point. For the same spin density a coupling goes as 1/S. Against measured couplings, HSE06's median error in size was 7% for nuclei other than transition-metal guests' own, which passed our check, and 39% for those, which missed it: d³ and d⁵ ions were too small, and the d⁷ and d⁸ ions of Co, Ni and Cu too large."], "members": [{"member": "Al_Si, S = 1/2", "note": "never the lowest charge", "HSE06": -7.17, "DD-PBE0": -7.11, "r²SCAN": -8.96, "PBEsol": -7.49}, {"member": "B_Si, S = 1/2", "note": "never the lowest charge", "HSE06": -7.13, "DD-PBE0": -7.11, "r²SCAN": -8.79, "PBEsol": -6.79}, {"member": "F_O, S = 1/2", "note": "never the lowest charge", "HSE06": -5.09, "DD-PBE0": -5.1, "r²SCAN": -6.04, "PBEsol": -4.63}, {"member": "H_i, S = 1/2", "note": "never the lowest charge", "HSE06": 16.5, "DD-PBE0": 16.7, "r²SCAN": 12.0, "PBEsol": 17.3}, {"member": "La_Hf, S = 1/2", "note": "never the lowest charge", "HSE06": 7.74, "DD-PBE0": 7.66, "r²SCAN": 6.9, "PBEsol": 9.59}, {"member": "N_O, S = 1/2", "note": "never the lowest charge", "HSE06": -178.0, "DD-PBE0": -183.0, "r²SCAN": -152.0}, {"member": "P_Si, S = 1/2", "note": "never the lowest charge", "HSE06": 15.8, "DD-PBE0": 15.8, "r²SCAN": 13.0, "PBEsol": 17.1}, {"member": "Ti_Hf, S = 1", "note": "the PAW file's error in its metal's a is large", "HSE06": 2.39, "DD-PBE0": 2.43, "r²SCAN": 1.71, "PBEsol": 2.21}, {"member": "Y_Hf, S = 1/2", "note": "never the lowest charge", "HSE06": -7.36, "DD-PBE0": -7.36, "r²SCAN": -8.66, "PBEsol": -6.26}]}, {"quantity": "the principal hyperfine coupling of ¹⁷O, for the shell and along the axis where it's largest in HSE06, in MHz", "methods_and_checks": ["These are calculated by DFT in VASP, in HSE06, a dielectric-dependent PBE0, r²SCAN and PBEsol, all at HSE06's static structure, with no spin–orbit coupling. Even in the hybrids, a small isotropic part can be off by tens of per cent or more for that reason, as each record's tests on radicals show. Each cell has one k-point. For the same spin density a coupling goes as 1/S. Against measured couplings, HSE06's median error in size was 7% for nuclei other than transition-metal guests' own, which passed our check, and 39% for those, which missed it: d³ and d⁵ ions were too small, and the d⁷ and d⁸ ions of Co, Ni and Cu too large."], "members": [{"member": "Al_Si, S = 1/2", "note": "never the lowest charge", "HSE06": -206.0, "DD-PBE0": -208.0, "r²SCAN": -210.0, "PBEsol": -188.0}, {"member": "B_Si, S = 1/2", "note": "never the lowest charge", "HSE06": -205.0, "DD-PBE0": -206.0, "r²SCAN": -208.0, "PBEsol": -186.0}, {"member": "F_O, S = 1/2", "note": "never the lowest charge", "HSE06": -163.0, "DD-PBE0": -164.0, "r²SCAN": -168.0, "PBEsol": -144.0}, {"member": "H_i, S = 1/2", "note": "never the lowest charge", "HSE06": -135.0, "DD-PBE0": -136.0, "r²SCAN": -134.0, "PBEsol": -123.0}, {"member": "La_Hf, S = 1/2", "note": "never the lowest charge", "HSE06": -189.0, "DD-PBE0": -191.0, "r²SCAN": -193.0, "PBEsol": -172.0}, {"member": "N_O, S = 1/2", "note": "never the lowest charge", "HSE06": 9.8, "DD-PBE0": 9.62, "r²SCAN": 3.96, "PBEsol": 6.46}, {"member": "P_Si, S = 1/2", "note": "never the lowest charge", "HSE06": -139.0, "DD-PBE0": -140.0, "r²SCAN": -140.0, "PBEsol": -125.0}, {"member": "Ti_Hf, S = 1", "note": "the PAW file's error in its metal's a is large", "HSE06": -16.2, "DD-PBE0": -16.1, "r²SCAN": -18.4, "PBEsol": -18.3}, {"member": "Y_Hf, S = 1/2", "note": "never the lowest charge", "HSE06": -196.0, "DD-PBE0": -198.0, "r²SCAN": -201.0, "PBEsol": -179.0}], "agreement": {"margin": 1.0, "all methods": {"on_each_member's_sign": {"agree": 9, "disagree": 0}, "on_each_pair's_order": {"agree": 35, "disagree": 0, "too_close_to_tell": 1}}, "DD-PBE0 against HSE06": {"on_each_member's_sign": {"agree": 9, "disagree": 0}, "on_each_pair's_order": {"agree": 35, "disagree": 0, "too_close_to_tell": 1}, "mean_difference": -1.12, "mean_absolute_difference_as_percent_of_the_mean_size": 0.8, "mean_absolute_difference_in_changes_between_members_as_percent_of_their_mean_size": 1.0}, "r²SCAN against HSE06": {"on_each_member's_sign": {"agree": 9, "disagree": 0}, "on_each_pair's_order": {"agree": 35, "disagree": 0, "too_close_to_tell": 1}, "mean_difference": -3.23, "mean_absolute_difference_as_percent_of_the_mean_size": 2.5, "mean_absolute_difference_in_changes_between_members_as_percent_of_their_mean_size": 2.9}, "PBEsol against HSE06": {"on_each_member's_sign": {"agree": 9, "disagree": 0}, "on_each_pair's_order": {"agree": 35, "disagree": 0, "too_close_to_tell": 1}, "mean_difference": 12.3, "mean_absolute_difference_as_percent_of_the_mean_size": 9.6, "mean_absolute_difference_in_changes_between_members_as_percent_of_their_mean_size": 10.5}}}, {"quantity": "the principal hyperfine coupling of ²⁹Si, for the shell and along the axis where it's largest in HSE06, in MHz", "methods_and_checks": ["These are calculated by DFT in VASP, in HSE06, a dielectric-dependent PBE0, r²SCAN and PBEsol, all at HSE06's static structure, with no spin–orbit coupling. Even in the hybrids, a small isotropic part can be off by tens of per cent or more for that reason, as each record's tests on radicals show. Each cell has one k-point. For the same spin density a coupling goes as 1/S. Against measured couplings, HSE06's median error in size was 7% for nuclei other than transition-metal guests' own, which passed our check, and 39% for those, which missed it: d³ and d⁵ ions were too small, and the d⁷ and d⁸ ions of Co, Ni and Cu too large."], "members": [{"member": "Al_Si, S = 1/2", "note": "never the lowest charge", "HSE06": -2.08, "DD-PBE0": -2.02, "r²SCAN": -2.23, "PBEsol": -2.64}, {"member": "B_Si, S = 1/2", "note": "never the lowest charge", "HSE06": -2.13, "DD-PBE0": -2.06, "r²SCAN": -2.3, "PBEsol": -2.79}, {"member": "F_O, S = 1/2", "note": "never the lowest charge", "HSE06": -43.3, "DD-PBE0": -43.0, "r²SCAN": -44.4, "PBEsol": -46.5}, {"member": "H_i, S = 1/2", "note": "never the lowest charge", "HSE06": 3.5, "DD-PBE0": 3.78, "r²SCAN": 1.64, "PBEsol": 1.02}, {"member": "La_Hf, S = 1/2", "note": "never the lowest charge", "HSE06": 3.04, "DD-PBE0": 3.15, "r²SCAN": 2.02, "PBEsol": 2.04}, {"member": "N_O, S = 1/2", "note": "never the lowest charge", "HSE06": -2.7, "DD-PBE0": -2.51, "r²SCAN": -3.36, "PBEsol": -2.66}, {"member": "P_Si, S = 1/2", "note": "never the lowest charge", "HSE06": -2.66, "DD-PBE0": -2.59, "r²SCAN": -2.85, "PBEsol": -3.38}, {"member": "Ti_Hf, S = 1", "note": "the PAW file's error in its metal's a is large", "HSE06": -5.17, "DD-PBE0": -5.06, "r²SCAN": -6.0, "PBEsol": -6.56}, {"member": "Y_Hf, S = 1/2", "note": "never the lowest charge", "HSE06": -2.33, "DD-PBE0": -2.26, "r²SCAN": -2.54, "PBEsol": -3.09}], "agreement": {"margin": 1.0, "all methods": {"on_each_member's_sign": {"agree": 9, "disagree": 0}, "on_each_pair's_order": {"agree": 25, "disagree": 0, "too_close_to_tell": 11}}, "DD-PBE0 against HSE06": {"on_each_member's_sign": {"agree": 9, "disagree": 0}, "on_each_pair's_order": {"agree": 25, "disagree": 0, "too_close_to_tell": 11}, "mean_difference": 0.14, "mean_absolute_difference_as_percent_of_the_mean_size": 1.9, "mean_absolute_difference_in_changes_between_members_as_percent_of_their_mean_size": 0.9}, "r²SCAN against HSE06": {"on_each_member's_sign": {"agree": 9, "disagree": 0}, "on_each_pair's_order": {"agree": 25, "disagree": 0, "too_close_to_tell": 11}, "mean_difference": -0.688, "mean_absolute_difference_as_percent_of_the_mean_size": 9.3, "mean_absolute_difference_in_changes_between_members_as_percent_of_their_mean_size": 5.6}, "PBEsol against HSE06": {"on_each_member's_sign": {"agree": 9, "disagree": 0}, "on_each_pair's_order": {"agree": 25, "disagree": 0, "too_close_to_tell": 11}, "mean_difference": -1.19, "mean_absolute_difference_as_percent_of_the_mean_size": 16.2, "mean_absolute_difference_in_changes_between_members_as_percent_of_their_mean_size": 9.6}}}]}